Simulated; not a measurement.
{"series": "Tensile strength of grain boundaries of Cu (fcc) with P", "what_changes": "the boundary, and with it the coverage", "about": "These values are gathered from the members' own records, and the series may have further members that aren't given here. A pair of members is compared in the methods that have both. The methods disagree on it if two put it in opposite orders, each by more than any stated margin, and it's otherwise too close to tell if one is within that margin. Signs are counted likewise. A percentage is null where the mean size is within the margin. Agreement between methods doesn't show that they're right.", "quantities": [{"quantity": "the ideal tensile strength, in GPa", "methods_and_checks": ["Plane-wave PAW DFT in VASP 6.6.1 (our patched build, which its runs name), at 0 K, without vibrations or spin–orbit coupling. A periodic bicrystal is stretched along its boundaries' normal, with its width held at the bulk's and no shear strain, and its atoms are relaxed at each step. The strength is the highest normal stress on that path. r²SCAN, PBEsol and RPBE each have a path of their own, on their own lattice and with their own random shaking. The cell is too small for a crack or a dislocation to start locally, so this is an ideal strength, far above a real one. In our tests, other shaking and a finer k-mesh changed 15 strengths of six boundaries by a median 2%, but one by over 10% (Cu with Bi), and moved Cu's stresses before the peak by up to 9% of its strength, and Al's by about 5%. Merely rerunning an Ir boundary that rearranges changed its strength by up to 12%. Doubling the cell's narrow side lowered the strength of Mo's Σ5 (310) by 11%, and made the Σ3 (111) of Mo and W give way sooner too, but didn't change that of NiAl's Σ5 (310). A second code, our DFT code, with the unstretched cell's height and shear relaxed, gave seven r²SCAN strengths from 5% lower to 0.5% higher. This sort passed its lab check, of the sign of a guest's effect in metals, but with no margin. By the median of two or three boundaries, r²SCAN had the right sign for 36 of 37 pairs of guest and metal that mechanical tests find embrittled, and for 4 of 6 that they find strengthened. Three of those six changes are within 2% of zero, and it wrongly has Th weaken Ir by about 30%. Two more pairs had too few values. Most of the measurements are loose, and the strengths' sizes are unchecked."], "members": [{"member": "Σ5 (210)[001] symmetric tilt boundary, at 7.0 atoms per nm²", "r²SCAN": 13.5, "PBEsol": 16.4, "RPBE": 11.9}, {"member": "Σ5 (310)[001] symmetric tilt boundary, at 4.9 atoms per nm²", "r²SCAN": 12.2, "PBEsol": 13.7, "RPBE": 9.2}], "agreement": {"margin": 0.8, "all methods": {"on_each_member's_sign": {"agree": 2, "disagree": 0}, "on_each_pair's_order": {"agree": 1, "disagree": 0}}, "PBEsol against r²SCAN": {"on_each_member's_sign": {"agree": 2, "disagree": 0}, "on_each_pair's_order": {"agree": 1, "disagree": 0}, "mean_difference": 2.2, "mean_absolute_difference_as_percent_of_the_mean_size": 17.1, "mean_absolute_difference_in_changes_between_members_as_percent_of_their_mean_size": 107.7}, "RPBE against r²SCAN": {"on_each_member's_sign": {"agree": 2, "disagree": 0}, "on_each_pair's_order": {"agree": 1, "disagree": 0}, "mean_difference": -2.3, "mean_absolute_difference_as_percent_of_the_mean_size": 17.9, "mean_absolute_difference_in_changes_between_members_as_percent_of_their_mean_size": 107.7}}}, {"quantity": "its change from that of the clean boundary, in per cent", "methods_and_checks": ["Plane-wave PAW DFT in VASP 6.6.1 (our patched build, which its runs name), at 0 K, without vibrations or spin–orbit coupling. A periodic bicrystal is stretched along its boundaries' normal, with its width held at the bulk's and no shear strain, and its atoms are relaxed at each step. The strength is the highest normal stress on that path. r²SCAN, PBEsol and RPBE each have a path of their own, on their own lattice and with their own random shaking. The cell is too small for a crack or a dislocation to start locally, so this is an ideal strength, far above a real one. In our tests, other shaking and a finer k-mesh changed 15 strengths of six boundaries by a median 2%, but one by over 10% (Cu with Bi), and moved Cu's stresses before the peak by up to 9% of its strength, and Al's by about 5%. Merely rerunning an Ir boundary that rearranges changed its strength by up to 12%. Doubling the cell's narrow side lowered the strength of Mo's Σ5 (310) by 11%, and made the Σ3 (111) of Mo and W give way sooner too, but didn't change that of NiAl's Σ5 (310). A second code, our DFT code, with the unstretched cell's height and shear relaxed, gave seven r²SCAN strengths from 5% lower to 0.5% higher. This sort passed its lab check, of the sign of a guest's effect in metals, but with no margin. By the median of two or three boundaries, r²SCAN had the right sign for 36 of 37 pairs of guest and metal that mechanical tests find embrittled, and for 4 of 6 that they find strengthened. Three of those six changes are within 2% of zero, and it wrongly has Th weaken Ir by about 30%. Two more pairs had too few values. Most of the measurements are loose, and the strengths' sizes are unchecked."], "members": [{"member": "Σ5 (210)[001] symmetric tilt boundary, at 7.0 atoms per nm²", "r²SCAN": -29.6, "PBEsol": -23.2, "RPBE": -19.5}, {"member": "Σ5 (310)[001] symmetric tilt boundary, at 4.9 atoms per nm²", "r²SCAN": -30.2, "PBEsol": -26.1, "RPBE": -27.7}], "agreement": {"margin": 10.0, "all methods": {"on_each_member's_sign": {"agree": 2, "disagree": 0}, "on_each_pair's_order": {"agree": 0, "disagree": 0, "too_close_to_tell": 1}}, "PBEsol against r²SCAN": {"on_each_member's_sign": {"agree": 2, "disagree": 0}, "on_each_pair's_order": {"agree": 0, "disagree": 0, "too_close_to_tell": 1}, "mean_difference": 5.25, "mean_absolute_difference_as_percent_of_the_mean_size": 17.6, "mean_absolute_difference_in_changes_between_members_as_percent_of_their_mean_size": null}, "RPBE against r²SCAN": {"on_each_member's_sign": {"agree": 2, "disagree": 0}, "on_each_pair's_order": {"agree": 0, "disagree": 0, "too_close_to_tell": 1}, "mean_difference": 6.3, "mean_absolute_difference_as_percent_of_the_mean_size": 21.1, "mean_absolute_difference_in_changes_between_members_as_percent_of_their_mean_size": null}}}]}